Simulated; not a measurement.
{"formula": "PdZrTe2", "space_group": "P3m1", "property": "Bader charges", "method": {"name": "r²SCAN+rVV10, with Bader's analysis of the density", "program": "our DFT code", "known_error": "In our tests on over 100 crystals, our DFT code's and VASP's mean charges of an element differed by 0.01 e in the median, and by about 0.3 e at most, in perchlorates, where our DFT code's match a calculation with all the electrons."}, "notes": ["Sites are numbered by element in the order of the structure's list, and are given only where an element's atoms differ by 0.05 e or more.", "A Bader charge is not an oxidation state: in a salt it's usually smaller, and in an alloy it also counts how the atoms share the space.", "Our own script averages the atoms' charges, and gives any maximum of the density on a bond between two like atoms of a non-metal or metalloid to those atoms.", "The values leave out spin–orbit coupling.", "The remaining notes are on the crystal's structure and ground state.", "Without spin–orbit coupling, a narrow gap in r²SCAN+rVV10 of a compound of Sb, Te, Hg or Tl can be too wide as well as too narrow."], "caution": "The crystal's structure or ground state is in some doubt; see the notes after the results.", "structure": {"cell": {"a": 4.295, "c": 7.012}, "sites": [["Pd", "1a", 0, 0, 0], ["Zr", "1b", "1/3", "2/3", 0.1533], ["Te", "1a", 0, 0, 0.3862], ["Te", "1c", "2/3", "1/3", 0.8443]], "relaxed_in": "r²SCAN+rVV10", "starting_structure": "a guess, made by putting other elements into another crystal's structure, and relaxing or resizing it with learned potentials"}, "values": {"mean_charges_e": {"Pd": -0.75, "Zr": 1.78, "Te": -0.52}, "charges_of_unlike_sites_e": {"Te1": -0.71, "Te2": -0.32}, "mean_basin_volumes_Å3": {"Pd": 20.2, "Zr": 15.0, "Te": 38.4}}, "ground_state": {"method": "r²SCAN+rVV10", "program": "our DFT code", "energy_above_hull_meV_per_atom": 0, "magnetic_order": "none"}, "notes_on_the_results": {"notes": ["The remaining notes are on the crystal's structure and ground state.", "The crystal's relaxation began in space group Cm with 4 atoms in the primitive cell, and ended within 0.03 Å of the higher symmetry of space group P3m1.", "Learned potentials relaxed some other structures of this formula and put them higher, and DFT didn't calculate them, so one may still be lower."]}, "run_times": {"this_property": ["Our DFT code, r²SCAN+rVV10 single point with Bader charges (4 atoms, 384 k-points): 35 s on 4 vCPUs (AMD EPYC)."]}}